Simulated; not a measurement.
{"series": "Guests in C49 TiSi₂, between the sites", "what_changes": "the guest", "about": "These values are gathered from the members' own records, and the series may have further members that aren't given here. A pair of members is compared in the methods that have both. The methods disagree on it if two put it in opposite orders, each by more than any stated margin, and it's otherwise too close to tell if one is within that margin. Signs are counted likewise. A percentage is null where the mean size is within the margin. Agreement between methods doesn't show that they're right.", "quantities": [{"quantity": "the solution energy from the guest's element, in eV", "methods_and_checks": ["Calculated in the DFT code at 0 K, at r²SCAN's structures, which began from a learned potential's search. The other methods are single points. These solution energies haven't been checked against measurements."], "members": [{"member": "Li", "r²SCAN": 2.02, "PBEsol": 2.06, "RPBE": 1.95, "optB86b-vdW": 1.94}, {"member": "Be", "r²SCAN": 1.67, "PBEsol": 1.72, "RPBE": 1.58, "optB86b-vdW": 1.64}, {"member": "Mg", "note": "In its lowest form the guest has taken a host atom's site, and pushed that atom out.", "r²SCAN": 4.82, "PBEsol": 4.99, "RPBE": 4.63, "optB86b-vdW": 4.77}, {"member": "Al", "note": "In its lowest form the guest has taken a host atom's site, and pushed that atom out.", "r²SCAN": 4.23, "PBEsol": 4.34, "RPBE": 4.01, "optB86b-vdW": 4.12}, {"member": "V", "r²SCAN": 2.65, "PBEsol": 2.86, "RPBE": 2.46, "optB86b-vdW": 2.61}, {"member": "Cr", "r²SCAN": 2.09, "PBEsol": 1.99, "RPBE": 1.71, "optB86b-vdW": 1.83}, {"member": "Mn", "r²SCAN": 0.99, "PBEsol": 0.72, "RPBE": 0.59, "optB86b-vdW": 0.63}, {"member": "Fe", "r²SCAN": 0.4, "PBEsol": -0.03, "RPBE": 0.0, "optB86b-vdW": -0.03}, {"member": "Co", "r²SCAN": -0.28, "PBEsol": -0.37, "RPBE": -0.35, "optB86b-vdW": -0.35}, {"member": "Ni", "r²SCAN": -0.09, "PBEsol": 0.02, "RPBE": 0.0, "optB86b-vdW": 0.03}, {"member": "Zn", "r²SCAN": 3.58, "PBEsol": 3.64, "RPBE": 3.55, "optB86b-vdW": 3.57}, {"member": "Ga", "note": "In its lowest form the guest has taken a host atom's site, and pushed that atom out.", "r²SCAN": 4.29, "PBEsol": 4.32, "RPBE": 4.13, "optB86b-vdW": 4.24}, {"member": "Ge", "note": "In its lowest form the guest has taken a host atom's site, and pushed that atom out.", "r²SCAN": 4.79, "PBEsol": 4.65, "RPBE": 4.51, "optB86b-vdW": 4.59}, {"member": "Nb", "note": "In its lowest form the guest has taken a host atom's site, and pushed that atom out.", "r²SCAN": 4.39, "PBEsol": 4.53, "RPBE": 4.03, "optB86b-vdW": 4.2}, {"member": "Mo", "r²SCAN": 3.71, "PBEsol": 3.94, "RPBE": 3.33, "optB86b-vdW": 3.63}, {"member": "Ru", "r²SCAN": 0.79, "PBEsol": 1.16, "RPBE": 0.74, "optB86b-vdW": 1.0}, {"member": "Rh", "r²SCAN": 0.31, "PBEsol": 0.6, "RPBE": 0.3, "optB86b-vdW": 0.5}, {"member": "Pd", "r²SCAN": 1.58, "PBEsol": 1.66, "RPBE": 1.48, "optB86b-vdW": 1.61}, {"member": "Ag", "r²SCAN": 4.73, "PBEsol": 4.59, "RPBE": 4.48, "optB86b-vdW": 4.53}, {"member": "Cd", "note": "In its lowest form the guest has taken a host atom's site, and pushed that atom out.", "r²SCAN": 5.69, "PBEsol": 5.66, "RPBE": 5.47, "optB86b-vdW": 5.54}, {"member": "In", "note": "In its lowest form the guest has taken a host atom's site, and pushed that atom out. Its own record lists a doubt.", "r²SCAN": 5.78, "PBEsol": 5.84, "RPBE": 5.65, "optB86b-vdW": 5.73}, {"member": "Sn", "note": "In its lowest form the guest has taken a host atom's site, and pushed that atom out.", "r²SCAN": 5.93, "PBEsol": 5.87, "RPBE": 5.64, "optB86b-vdW": 5.76}, {"member": "Sb", "note": "In its lowest form the guest has taken a host atom's site, and pushed that atom out.", "r²SCAN": 6.31, "PBEsol": 6.15, "RPBE": 5.94, "optB86b-vdW": 6.05}, {"member": "Ta", "note": "In its lowest form the guest has taken a host atom's site, and pushed that atom out.", "r²SCAN": 4.71, "PBEsol": 4.83, "RPBE": 4.34, "optB86b-vdW": 4.51}, {"member": "W", "r²SCAN": 4.35, "PBEsol": 4.61, "RPBE": 3.98, "optB86b-vdW": 4.25}, {"member": "Re", "r²SCAN": 2.61, "PBEsol": 3.02, "RPBE": 2.44, "optB86b-vdW": 2.73}, {"member": "Os", "r²SCAN": 1.48, "PBEsol": 1.94, "RPBE": 1.41, "optB86b-vdW": 1.69}, {"member": "Ir", "r²SCAN": 0.57, "PBEsol": 1.0, "RPBE": 0.56, "optB86b-vdW": 0.82}, {"member": "Pt", "r²SCAN": 1.15, "PBEsol": 1.43, "RPBE": 1.11, "optB86b-vdW": 1.32}, {"member": "Au", "r²SCAN": 3.96, "PBEsol": 3.97, "RPBE": 3.75, "optB86b-vdW": 3.9}], "agreement": {"margin": 0.05, "all methods": {"on_each_member's_sign": {"agree": 28, "disagree": 0, "too_close_to_tell": 2}, "on_each_pair's_order": {"agree": 410, "disagree": 12, "too_close_to_tell": 13}}, "PBEsol against r²SCAN": {"on_each_member's_sign": {"agree": 28, "disagree": 0, "too_close_to_tell": 2}, "on_each_pair's_order": {"agree": 417, "disagree": 7, "too_close_to_tell": 11}, "mean_difference": 0.0833, "mean_absolute_difference_as_percent_of_the_mean_size": 5.9, "mean_absolute_difference_in_changes_between_members_as_percent_of_their_mean_size": 10.3}, "RPBE against r²SCAN": {"on_each_member's_sign": {"agree": 28, "disagree": 0, "too_close_to_tell": 2}, "on_each_pair's_order": {"agree": 419, "disagree": 6, "too_close_to_tell": 10}, "mean_difference": -0.193, "mean_absolute_difference_as_percent_of_the_mean_size": 6.6, "mean_absolute_difference_in_changes_between_members_as_percent_of_their_mean_size": 7.1}, "optB86b-vdW against r²SCAN": {"on_each_member's_sign": {"agree": 28, "disagree": 0, "too_close_to_tell": 2}, "on_each_pair's_order": {"agree": 420, "disagree": 6, "too_close_to_tell": 9}, "mean_difference": -0.0617, "mean_absolute_difference_as_percent_of_the_mean_size": 4.9, "mean_absolute_difference_in_changes_between_members_as_percent_of_their_mean_size": 8.3}}}, {"quantity": "the migration barrier as an interstitial, along the easiest direction, in eV", "methods_and_checks": ["Calculated in the DFT code at 0 K, at r²SCAN's structures, which began from a learned potential's search. The other methods are single points. Interstitials' barriers in compounds haven't been checked against measurements."], "members": [{"member": "Li", "r²SCAN": 2.19, "PBEsol": 2.24, "RPBE": 2.03, "optB86b-vdW": 2.16}, {"member": "Be", "r²SCAN": 2.36, "PBEsol": 2.34, "RPBE": 2.18, "optB86b-vdW": 2.29}, {"member": "Mg", "note": "In its lowest form the guest has taken a host atom's site, and pushed that atom out.", "r²SCAN": 1.32, "PBEsol": 1.28, "RPBE": 1.17, "optB86b-vdW": 1.21}, {"member": "Al", "note": "In its lowest form the guest has taken a host atom's site, and pushed that atom out.", "r²SCAN": 1.14, "PBEsol": 1.09, "RPBE": 1.0, "optB86b-vdW": 1.12}, {"member": "V", "r²SCAN": 2.24, "PBEsol": 2.23, "RPBE": 2.19, "optB86b-vdW": 2.25}, {"member": "Cr", "r²SCAN": 3.13, "PBEsol": 3.33, "RPBE": 3.14, "optB86b-vdW": 3.29}, {"member": "Mn", "r²SCAN": 3.45, "PBEsol": 3.91, "RPBE": 3.56, "optB86b-vdW": 3.78}, {"member": "Fe", "note": "Its own record lists a doubt.", "r²SCAN": 4.04, "PBEsol": 3.82, "RPBE": 3.71, "optB86b-vdW": 3.64}, {"member": "Co", "r²SCAN": 3.84, "PBEsol": 3.7, "RPBE": 3.49, "optB86b-vdW": 3.47}, {"member": "Ni", "r²SCAN": 3.33, "PBEsol": 3.28, "RPBE": 3.03, "optB86b-vdW": 3.15}, {"member": "Zn", "r²SCAN": 1.61, "PBEsol": 1.61, "RPBE": 1.39, "optB86b-vdW": 1.55}, {"member": "Ga", "note": "In its lowest form the guest has taken a host atom's site, and pushed that atom out.", "r²SCAN": 1.13, "PBEsol": 1.11, "RPBE": 1.03, "optB86b-vdW": 1.09}, {"member": "Ge", "note": "In its lowest form the guest has taken a host atom's site, and pushed that atom out.", "r²SCAN": 1.37, "PBEsol": 1.37, "RPBE": 1.29, "optB86b-vdW": 1.35}, {"member": "Nb", "note": "In its lowest form the guest has taken a host atom's site, and pushed that atom out.", "r²SCAN": 1.86, "PBEsol": 1.88, "RPBE": 1.89, "optB86b-vdW": 2.01}, {"member": "Mo", "r²SCAN": 2.13, "PBEsol": 2.06, "RPBE": 2.13, "optB86b-vdW": 2.13}, {"member": "Ru", "r²SCAN": 3.34, "PBEsol": 3.23, "RPBE": 3.12, "optB86b-vdW": 3.2}, {"member": "Rh", "r²SCAN": 3.16, "PBEsol": 3.1, "RPBE": 2.94, "optB86b-vdW": 3.02}, {"member": "Pd", "r²SCAN": 2.54, "PBEsol": 2.55, "RPBE": 2.36, "optB86b-vdW": 2.45}, {"member": "Ag", "r²SCAN": 1.59, "PBEsol": 1.64, "RPBE": 1.47, "optB86b-vdW": 1.55}, {"member": "Cd", "note": "In its lowest form the guest has taken a host atom's site, and pushed that atom out.", "r²SCAN": 1.37, "PBEsol": 1.34, "RPBE": 1.31, "optB86b-vdW": 1.31}, {"member": "In", "note": "In its lowest form the guest has taken a host atom's site, and pushed that atom out. Its own record lists a doubt.", "r²SCAN": 2.0, "PBEsol": 2.07, "RPBE": 1.84, "optB86b-vdW": 1.98}, {"member": "Sn", "note": "In its lowest form the guest has taken a host atom's site, and pushed that atom out.", "r²SCAN": 2.15, "PBEsol": 2.24, "RPBE": 2.02, "optB86b-vdW": 2.14}, {"member": "Sb", "note": "In its lowest form the guest has taken a host atom's site, and pushed that atom out.", "r²SCAN": 2.37, "PBEsol": 2.43, "RPBE": 2.22, "optB86b-vdW": 2.35}, {"member": "Ta", "note": "In its lowest form the guest has taken a host atom's site, and pushed that atom out.", "r²SCAN": 1.9, "PBEsol": 1.92, "RPBE": 1.91, "optB86b-vdW": 2.0}, {"member": "W", "r²SCAN": 2.16, "PBEsol": 2.04, "RPBE": 2.12, "optB86b-vdW": 2.13}, {"member": "Re", "r²SCAN": 3.19, "PBEsol": 2.98, "RPBE": 2.97, "optB86b-vdW": 3.04}, {"member": "Os", "r²SCAN": 3.43, "PBEsol": 3.25, "RPBE": 3.18, "optB86b-vdW": 3.24}, {"member": "Ir", "r²SCAN": 3.31, "PBEsol": 3.17, "RPBE": 3.07, "optB86b-vdW": 3.12}, {"member": "Pt", "r²SCAN": 2.72, "PBEsol": 2.58, "RPBE": 2.48, "optB86b-vdW": 2.56}, {"member": "Au", "r²SCAN": 1.46, "PBEsol": 1.42, "RPBE": 1.31, "optB86b-vdW": 1.39}], "agreement": {"margin": 0.05, "all methods": {"on_each_member's_sign": {"agree": 30, "disagree": 0}, "on_each_pair's_order": {"agree": 395, "disagree": 12, "too_close_to_tell": 28}}, "PBEsol against r²SCAN": {"on_each_member's_sign": {"agree": 30, "disagree": 0}, "on_each_pair's_order": {"agree": 402, "disagree": 6, "too_close_to_tell": 27}, "mean_difference": -0.0207, "mean_absolute_difference_as_percent_of_the_mean_size": 3.7, "mean_absolute_difference_in_changes_between_members_as_percent_of_their_mean_size": 13.5}, "RPBE against r²SCAN": {"on_each_member's_sign": {"agree": 30, "disagree": 0}, "on_each_pair's_order": {"agree": 402, "disagree": 6, "too_close_to_tell": 27}, "mean_difference": -0.143, "mean_absolute_difference_as_percent_of_the_mean_size": 6.4, "mean_absolute_difference_in_changes_between_members_as_percent_of_their_mean_size": 12.8}, "optB86b-vdW against r²SCAN": {"on_each_member's_sign": {"agree": 30, "disagree": 0}, "on_each_pair's_order": {"agree": 403, "disagree": 6, "too_close_to_tell": 26}, "mean_difference": -0.062, "mean_absolute_difference_as_percent_of_the_mean_size": 4.7, "mean_absolute_difference_in_changes_between_members_as_percent_of_their_mean_size": 15.3}}}]}